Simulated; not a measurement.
{"material": "amorphous Si₈₄Ti₁₀Y₆ oxynitride with 28% N", "family": "silicate, aluminate and oxynitride glasses", "design": {"Al": 0, "Mg": 0, "Sr": 0, "La": 0, "Y": 6, "Sc": 0, "Ta": 0, "Ti": 10, "nitrogen": 28}, "nominal_atomic_percent": {"Si": 30.79, "Ti": 3.67, "Y": 2.2, "O": 45.61, "N": 17.74}, "method": "One small cell of this glass, which a learned potential quenched from the melt. r²SCAN in the DFT code relaxed the atoms without spin, in a cell whose volume the potential had set, and HSE06 was run on the result. A gap lies between a cell's highest filled and lowest empty levels at Γ, so tail and defect states count. The formation energy is from the elements' crystals and O₂ and N₂ molecules, with no correction. The quench is many orders of magnitude faster than any real melt's, and the glass has no hydrogen or pores, so a deposited film may be denser or lighter. This composition may crystallise, unmix or lose nitrogen when it is really melted.", "check_against_measurements": "None of these values has been checked against measurements.", "atoms_in_the_cell": {"N": 14, "O": 36, "Si": 24, "Ti": 3, "Y": 2}, "shows_crystalline_order": false, "formation_energy_ev_per_atom": -2.393, "r2scan_gap_ev": 1.998, "hse06_gap_ev": 3.151, "relaxation": {"converged": true, "steps": 6, "energy_change_ev": -0.118, "largest_force_left_ev_per_angstrom": 0.058}, "structure_from_the_learned_potential": {"cubic_cell_side_angstrom": 10.177, "positions_angstrom": {"N": [[9.304, 5.405, 0.112], [1.354, 9.334, 3.843], [8.472, 7.172, 8.07], [3.74, 0.245, 2.791], [0.681, 3.737, 8.429], [7.503, 4.052, 2.191], [0.343, 1.163, 9.831], [9.484, 3.222, 4.166], [3.948, 7.946, 2.893], [8.07, 9.962, 7.909], [0.111, 8.235, 9.355], [7.797, 0.279, 0.374], [5.948, 1.726, 8.919], [8.162, 7.557, 0.923]], "O": [[0.084, 8.996, 6.672], [8.311, 9.493, 2.88], [2.217, 5.827, 7.607], [5.647, 4.234, 4.445], [6.152, 6.228, 2.387], [5.451, 3.809, 7.052], [2.353, 2.562, 2.247], [1.926, 6.565, 0.303], [4.055, 3.729, 9.588], [2.121, 1.037, 5.46], [4.047, 5.765, 5.769], [0.884, 4.83, 5.586], [3.673, 1.235, 0.25], [4.495, 1.461, 6.612], [5.68, 9.21, 9.12], [8.242, 4.564, 7.891], [5.048, 2.6, 1.614], [2.947, 8.687, 9.223], [7.218, 1.702, 3.473], [6.04, 9.657, 4.261], [9.623, 5.72, 3.197], [7.153, 1.905, 6.551], [2.168, 1.358, 7.973], [9.328, 1.89, 1.978], [8.57, 0.283, 5.211], [9.853, 1.668, 7.087], [4.504, 7.181, 7.905], [2.752, 8.051, 6.135], [2.681, 3.408, 6.553], [8.784, 5.754, 5.591], [4.736, 7.162, 0.32], [8.526, 2.86, 9.81], [6.507, 6.022, 6.42], [6.035, 9.122, 1.745], [3.973, 5.214, 1.965], [1.766, 8.97, 1.305]], "Si": [[4.48, 8.119, 9.21], [3.369, 6.745, 6.854], [1.663, 8.123, 10.093], [5.765, 2.262, 7.283], [9.723, 4.843, 4.619], [2.562, 9.048, 2.702], [5.039, 9.311, 3.003], [9.082, 7.029, 9.737], [6.843, 0.182, 9.114], [7.651, 9.104, 1.432], [9.238, 4.154, 9.115], [1.531, 4.456, 7.031], [3.619, 1.627, 1.841], [2.924, 1.826, 6.642], [4.643, 6.733, 1.882], [9.317, 8.69, 7.957], [8.008, 5.917, 7.002], [0.677, 1.89, 8.414], [4.784, 2.374, 10.003], [8.447, 0.941, 6.712], [5.428, 4.942, 5.908], [9.085, 1.474, 0.36], [7.504, 0.189, 3.992], [8.344, 2.805, 2.998]], "Ti": [[5.699, 4.349, 2.65], [8.35, 5.784, 1.867], [1.568, 9.32, 5.626]], "Y": [[2.365, 4.558, 0.417], [0.873, 1.568, 3.581]]}}, "structure_relaxed_by_dft": {"cubic_cell_side_angstrom": 10.177, "positions_angstrom": {"N": [[9.278, 5.415, 0.104], [1.365, 9.314, 3.895], [8.488, 7.189, 8.07], [3.74, 0.232, 2.842], [0.667, 3.736, 8.422], [7.492, 4.044, 2.181], [0.355, 1.164, 9.831], [9.461, 3.22, 4.167], [3.98, 7.93, 2.917], [8.088, 9.985, 7.912], [0.118, 8.241, 9.372], [7.803, 0.283, 0.368], [5.947, 1.713, 8.904], [8.162, 7.581, 0.922]], "O": [[0.1, 9.008, 6.686], [8.325, 9.503, 2.882], [2.195, 5.853, 7.571], [5.655, 4.248, 4.449], [6.171, 6.189, 2.378], [5.444, 3.826, 7.056], [2.339, 2.509, 2.2], [1.922, 6.568, 0.315], [3.976, 3.626, 9.541], [2.14, 1.079, 5.424], [4.048, 5.785, 5.757], [0.856, 4.831, 5.57], [3.716, 1.126, 0.271], [4.493, 1.49, 6.597], [5.69, 9.2, 9.129], [8.252, 4.575, 7.863], [4.999, 2.603, 1.595], [2.955, 8.688, 9.25], [7.205, 1.691, 3.462], [6.059, 9.651, 4.28], [9.565, 5.7, 3.182], [7.162, 1.926, 6.54], [2.171, 1.357, 7.954], [9.324, 1.903, 1.963], [8.58, 0.303, 5.206], [9.857, 1.681, 7.076], [4.503, 7.158, 7.932], [2.809, 8.088, 6.136], [2.67, 3.437, 6.539], [8.762, 5.774, 5.582], [4.749, 7.172, 0.338], [8.51, 2.864, 9.792], [6.499, 6.045, 6.431], [6.043, 9.123, 1.765], [3.997, 5.208, 1.94], [1.786, 8.946, 1.351]], "Si": [[4.482, 8.12, 9.231], [3.371, 6.757, 6.858], [1.67, 8.126, 10.114], [5.771, 2.272, 7.273], [9.688, 4.843, 4.627], [2.581, 9.016, 2.746], [5.053, 9.306, 3.027], [9.075, 7.047, 9.745], [6.849, 0.174, 9.103], [7.656, 9.116, 1.438], [9.216, 4.158, 9.102], [1.51, 4.476, 7.017], [3.625, 1.578, 1.84], [2.923, 1.854, 6.626], [4.659, 6.722, 1.882], [9.342, 8.706, 7.963], [8.008, 5.944, 7.004], [0.69, 1.89, 8.411], [4.748, 2.31, 9.985], [8.457, 0.957, 6.704], [5.428, 4.966, 5.912], [9.089, 1.486, 0.345], [7.512, 0.182, 3.998], [8.33, 2.792, 2.989]], "Ti": [[5.692, 4.309, 2.649], [8.31, 5.795, 1.849], [1.603, 9.343, 5.668]], "Y": [[2.356, 4.549, 0.429], [0.883, 1.581, 3.588]]}}, "run_times": ["a learned potential's quench at 7 K/ps in LAMMPS, 4 melts to a run, 4 runs (401 atoms): 3,124 to 5,419 s each on 4 vCPUs (AMD EPYC).", "a learned potential's quench of 6 small cells in LAMMPS (79 atoms): 187 s on 4 vCPUs (AMD EPYC).", "r²SCAN relaxation, 6 runs (79 to 82 atoms): 28 to 158 s each on 16 vCPUs (AMD EPYC, Intel Xeon).", "r²SCAN single point, 6 runs (79 to 82 atoms): 7 to 11 s each on 16 vCPUs (Intel Xeon).", "HSE06 single point, 6 runs (79 to 82 atoms): 19 to 37 s each on 16 vCPUs (Intel Xeon)."]}